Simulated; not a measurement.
{"material": "P6₃mc AlN(10-10) on Pnma LaYO₃(110)", "family": "junctions of semiconductors and insulators", "design": {"substrate": "LaYO3", "film": "AlN", "fit": 1}, "method": "One abrupt interface between two stoichiometric slabs in vacuum, at 0 K, with the film strained to the substrate. Indices are on the axes of each space group's standard setting. Each crystal was relaxed beforehand in r²SCAN+rVV10 in VASP. The learned potential PET-MAD ranked its faces and endings, and with D3 chose the arrangement, and but for magnetic metals and some other magnets set the film's thinning and inner displacements and each slab's far face, which DFT holds as they are. r²SCAN+rVV10 in our DFT code (PAW, 480 eV, dipole correction) relaxed up to 6 Å on each side of the interface, and the same atoms of each slab alone, for up to three pairs of endings. The values are those of the pair with the highest work of separation less the cost of its two cuts, which is the potential's less what the bare slabs gain in DFT. Band edges are those of the unstrained bulk crystals in HSE06, plus any spin–orbit shift from r²SCAN in VASP, lined up by the atoms' potentials in each slab's middle, and followed to the interface along any field there.", "check_against_measurements": {"summary": "The valence offsets were compared with published measurements on 103 pairs, whatever face was measured, and the conduction offsets on 40, many of them derived from measured gaps. They were 0.91 and 0.93 eV off (root mean square). Half of the valence offsets were within 0.38 eV, but 19 missed by over 1 eV, and the worst by 3.9 eV. Sorted afterwards, those with a face that is said to be made neutral by a partly filled plane, or with a warning of a field, did no better than predicting no change, and those with a gap of over 6 eV were about 1.2 eV off. The work and the dipole are unchecked. About a fifth of the library was added after this comparison: most of its magnets, ordered alloys and semimetals, every crystal of over 24 atoms, and those with Pr, Nd or a noble gas.", "properties": {"valence offset": {"bar": "missed, with a mean error in a change of 0.92 eV, against a bar of 0.35 and 1.76 for predicting no change", "least_change_taken_as_resolved": "0.95 eV"}, "conduction offset": {"bar": "missed, with a mean error in a change of 0.70 eV, against a bar of 0.35 and 1.42 for predicting no change", "least_change_taken_as_resolved": "0.95 eV"}}}, "warnings": ["Nothing tests how far the two crystals would react in time, or whether this interface could be grown. Other faces, endings or oxygen contents can give very different values."], "caution": "Some of these results are doubtful; see the notes after them.", "substrate": {"formula": "LaYO3", "space_group": "Pnma", "lattice_lengths_A": [6.075, 8.487, 5.868], "face": "(110)", "cells_in_the_ending": 1, "outer_planes_before_relaxing": "La, O₂ at 0.4 Å, O at 0.9 Å, Y₂ at 1.5 Å (the cut goes through a plane of LaO₃, and leaves it partly filled, with O₂)", "on_the_relaxed_bare_face": "each element's outermost atom lies at a depth of 0.0 Å for La, 0.2 Å for O and 1.3 Å for Y", "hse06_gap_eV": 6.36, "r2scan_rvv10_gap_without_spin_orbit_coupling_eV": 4.99, "spin_orbit_coupling_included": true, "bare_ionisation_energy_eV": 5.27, "bare_electron_affinity_eV": -1.08}, "film": {"formula": "AlN", "space_group": "P6_3mc", "lattice_lengths_A": [3.102, 3.102, 4.972], "face": "(10-10)", "cells_in_the_ending": 1, "outer_planes_before_relaxing": "AlN, AlN at 0.9 Å, AlN at 2.7 Å", "on_the_relaxed_bare_face": "each element's outermost atom lies at a depth of 0.0 Å for N and 0.2 Å for Al", "note": "The lattice lengths are the unstrained crystal's, and the bare levels the strained film's.", "hse06_gap_eV": 5.64, "r2scan_rvv10_gap_without_spin_orbit_coupling_eV": 4.88, "spin_orbit_coupling_included": false, "bare_ionisation_energy_eV": 6.89, "bare_electron_affinity_eV": 1.25}, "fit": "4 cells of AlN(10-10) on 1 of LaYO₃(110), with [1-21-3] along [001], in 61.2 Å² and 192 atoms; the film is strained by +3.1% and −3.7% in the plane and +0.4% along its normal", "values": {"valence_offset_eV": 0.6, "conduction_offset_eV": -0.11, "work_of_separation_J_per_m2": 2.62, "shortest_distance_across_A": 1.75, "interface_dipole_eV": 2.22, "alignment": "between types I and II, as the two conduction edges are nearly level"}, "standard_errors": {}, "definitions": {"valence_offset_eV": "The film's valence edge less the substrate's.", "conduction_offset_eV": "The film's conduction edge less the substrate's.", "work_of_separation_J_per_m2": "The energy to part the interface into two relaxed slabs, with the film still strained.", "shortest_distance_across_A": "The shortest distance between an atom of the substrate and one of the film.", "interface_dipole_eV": "How far joining raises the film's levels against the substrate's, from where a common vacuum level puts them."}, "search": ["the learned potential PET-MAD, with D3's dispersion, relaxed 32 placings, and has a work of separation of 2.71 J/m² for this one", "LaYO₃ ends, before relaxing and in one cell of its face, in La, O₂ at 0.4 Å, O at 0.9 Å, Y₂ at 1.5 Å (the cut goes through a plane of LaO₃, and leaves it partly filled, with O₂)", "AlN ends, before relaxing and in one cell of its face, in AlN, AlN at 0.9 Å, AlN at 2.7 Å"], "other_endings": [], "bonding": "shortest distance across 1.75 Å (Al–O, the film's atom first); contacts within 1.17 times their covalent radii and 0.7 Å of both atoms' shortest: Al–O 4.9 per nm² at 1.75–1.80 Å, N–La 4.9 per nm² at 2.48–3.09 Å, N–Y 4.9 per nm² at 2.74–2.89 Å, Al–La 1.6 per nm² at 2.87 Å, Al–Y 3.3 per nm² at 3.33–3.43 Å", "structure": {"cell_A": [[5.868, 0.0, 0.0], [0.0, 10.437, 0.0], [0.0, 0.0, 51.2]], "symbols": "La O O O Y Y O O La O O La O O Y Y O O La O O La O O Y Y O O La O O La O O Y Y O O La O O La O O Y Y O O La O O La O O Y Y O O La O O La O O Y Y O O La O O La O O Y Y O O O La Al N Al N Al N Al N Al N Al N Al N Al N Al N Al N Al N Al N Al N Al N Al N Al N Al N Al N Al N Al N Al N Al N Al N Al N Al N Al N Al N Al N Al N Al N Al N Al N Al N Al N Al N Al N Al N Al N Al N Al N Al N Al N Al N Al N Al N Al N Al N Al N Al N Al N Al N Al N Al N Al N Al N Al N", "substrate_atoms": 80, "positions_from_the_learned_potential_A": [[0.0, 0.41, 6.55], [0.98, 8.81, 6.87], [3.73, 0.08, 6.96], [5.11, 2.58, 7.24], [3.12, 2.03, 7.93], [0.06, 7.21, 7.96], [1.22, 0.8, 8.48], [2.2, 3.8, 8.82], [2.73, 9.2, 8.71], [4.95, 5.61, 9.13], [1.75, 7.03, 9.19], [0.0, 3.44, 9.28], [5.05, 8.65, 9.3], [4.03, 1.31, 9.71], [5.86, 0.15, 10.34], [2.99, 5.4, 10.18], [1.8, 9.46, 10.9], [0.74, 2.08, 11.25], [0.1, 7.22, 11.31], [4.04, 3.84, 11.47], [1.2, 5.17, 11.61], [3.01, 1.76, 11.8], [3.7, 6.89, 11.82], [4.74, 10.0, 12.13], [2.93, 8.84, 12.75], [0.0, 3.62, 12.75], [1.13, 7.68, 13.37], [2.17, 0.34, 13.69], [2.84, 5.52, 13.74], [4.74, 2.06, 13.92], [1.81, 3.41, 14.05], [5.77, 10.39, 14.23], [5.1, 5.13, 14.28], [4.06, 8.23, 14.6], [0.0, 7.07, 15.22], [2.93, 1.85, 15.22], [1.81, 5.91, 15.84], [0.76, 9.01, 16.16], [0.09, 3.75, 16.21], [4.06, 0.29, 16.39], [1.13, 1.64, 16.52], [3.03, 8.62, 16.7], [3.7, 3.37, 16.75], [4.74, 6.47, 17.07], [2.93, 5.3, 17.69], [0.0, 0.08, 17.69], [1.13, 4.14, 18.31], [2.17, 7.24, 18.63], [2.84, 1.99, 18.68], [4.74, 8.96, 18.86], [1.81, 10.31, 18.99], [5.77, 6.85, 19.17], [5.1, 1.6, 19.22], [4.06, 4.7, 19.54], [0.0, 3.54, 20.16], [2.93, 8.75, 20.16], [1.74, 2.3, 20.82], [0.76, 5.45, 21.15], [0.12, 0.18, 21.27], [4.16, 7.22, 21.24], [1.16, 8.56, 21.51], [3.09, 5.19, 21.65], [3.7, 10.28, 21.64], [4.69, 3.0, 21.96], [2.99, 1.75, 22.51], [0.01, 6.98, 22.74], [1.33, 0.5, 23.4], [2.34, 3.51, 24.04], [2.85, 8.94, 23.6], [4.53, 5.42, 23.52], [1.99, 6.71, 23.79], [5.77, 3.34, 24.06], [5.07, 8.63, 24.03], [4.41, 1.14, 24.2], [5.85, 10.2, 25.3], [2.98, 5.31, 25.13], [2.23, 9.82, 25.86], [0.64, 1.91, 25.96], [4.89, 4.44, 25.9], [2.94, 1.75, 25.83], [1.82, 4.32, 44.45], [0.32, 3.42, 44.65], [4.9, 4.4, 43.86], [3.26, 3.42, 43.8], [1.19, 5.68, 41.96], [5.43, 4.71, 42.0], [4.15, 5.7, 41.09], [2.5, 4.71, 41.08], [1.94, 4.39, 39.3], [0.29, 3.4, 39.31], [4.87, 4.39, 38.39], [3.23, 3.4, 38.38], [1.2, 5.69, 36.61], [5.43, 4.71, 36.62], [4.14, 5.69, 35.69], [2.49, 4.71, 35.68], [1.94, 4.39, 33.91], [0.29, 3.4, 33.92], [4.87, 4.39, 33.0], [3.23, 3.4, 32.99], [1.21, 5.71, 31.2], [5.45, 4.71, 31.24], [4.16, 5.67, 30.33], [2.5, 4.72, 30.28], [1.91, 4.37, 28.48], [0.26, 3.41, 28.55], [4.77, 4.3, 27.65], [3.18, 3.33, 27.72], [3.29, 1.71, 44.45], [1.79, 0.81, 44.65], [0.5, 1.79, 43.86], [4.72, 0.81, 43.8], [2.65, 3.07, 41.96], [1.03, 2.1, 42.0], [5.61, 3.09, 41.09], [3.97, 2.1, 41.08], [3.4, 1.78, 39.3], [1.76, 0.79, 39.31], [0.47, 1.78, 38.39], [4.69, 0.79, 38.38], [2.67, 3.08, 36.61], [1.03, 2.1, 36.62], [5.6, 3.08, 35.69], [3.96, 2.1, 35.68], [3.4, 1.78, 33.91], [1.76, 0.79, 33.92], [0.47, 1.78, 33.0], [4.69, 0.79, 32.99], [2.66, 3.1, 31.23], [1.03, 2.09, 31.22], [5.61, 3.09, 30.33], [3.98, 2.09, 30.38], [3.39, 1.75, 28.67], [1.74, 0.78, 28.5], [0.33, 1.77, 27.71], [4.61, 0.78, 27.63], [4.75, 9.54, 44.45], [3.26, 8.64, 44.65], [1.96, 9.62, 43.86], [0.32, 8.63, 43.8], [4.12, 0.46, 41.96], [2.49, 9.93, 42.0], [1.21, 0.48, 41.09], [5.43, 9.93, 41.08], [4.87, 9.6, 39.3], [3.23, 8.62, 39.31], [1.94, 9.6, 38.39], [0.29, 8.62, 38.38], [4.14, 0.47, 36.61], [2.49, 9.92, 36.62], [1.2, 0.47, 35.69], [5.43, 9.93, 35.68], [4.87, 9.6, 33.91], [3.23, 8.62, 33.92], [1.94, 9.6, 33.0], [0.29, 8.62, 32.99], [4.14, 0.45, 31.24], [2.48, 9.93, 31.23], [1.18, 0.46, 30.3], [5.41, 9.92, 30.29], [4.88, 9.6, 28.49], [3.22, 8.63, 28.54], [1.9, 9.54, 27.6], [0.26, 8.67, 27.52], [0.35, 6.93, 44.45], [4.73, 6.03, 44.65], [3.43, 7.01, 43.86], [1.79, 6.02, 43.8], [5.59, 8.29, 41.96], [3.96, 7.32, 42.0], [2.68, 8.31, 41.09], [1.03, 7.32, 41.08], [0.47, 7.0, 39.3], [4.69, 6.01, 39.31], [3.4, 7.0, 38.39], [1.76, 6.01, 38.38], [5.6, 8.3, 36.61], [3.96, 7.32, 36.62], [2.67, 8.3, 35.69], [1.03, 7.32, 35.68], [0.47, 7.0, 33.91], [4.69, 6.01, 33.92], [3.4, 7.0, 33.0], [1.76, 6.01, 32.99], [5.61, 8.29, 31.19], [3.96, 7.31, 31.21], [2.64, 8.31, 30.34], [1.02, 7.31, 30.22], [0.5, 7.02, 28.32], [4.75, 5.99, 28.5], [3.32, 6.93, 27.98], [1.87, 6.0, 27.47]], "relaxed_positions_A": [[0.0, 0.41, 6.55], [0.98, 8.81, 6.87], [3.73, 0.08, 6.96], [5.11, 2.58, 7.24], [3.12, 2.03, 7.93], [0.06, 7.21, 7.96], [1.22, 0.8, 8.48], [2.2, 3.8, 8.82], [2.73, 9.2, 8.71], [4.95, 5.61, 9.13], [1.75, 7.03, 9.19], [0.0, 3.44, 9.28], [5.05, 8.65, 9.3], [4.03, 1.31, 9.71], [5.86, 0.15, 10.34], [2.99, 5.4, 10.18], [1.8, 9.46, 10.9], [0.74, 2.08, 11.25], [0.1, 7.22, 11.31], [4.04, 3.84, 11.47], [1.2, 5.17, 11.61], [3.01, 1.76, 11.8], [3.7, 6.89, 11.82], [4.74, 10.0, 12.13], [2.93, 8.84, 12.75], [0.0, 3.62, 12.75], [1.13, 7.68, 13.37], [2.17, 0.34, 13.69], [2.84, 5.52, 13.74], [4.74, 2.06, 13.92], [1.81, 3.41, 14.05], [5.77, 10.39, 14.23], [5.1, 5.13, 14.28], [4.06, 8.23, 14.6], [0.0, 7.07, 15.22], [2.93, 1.85, 15.22], [1.81, 5.91, 15.84], [0.76, 9.01, 16.16], [0.09, 3.75, 16.21], [4.06, 0.29, 16.39], [1.13, 1.64, 16.52], [3.03, 8.62, 16.7], [3.7, 3.37, 16.75], [4.74, 6.47, 17.07], [2.93, 5.3, 17.69], [0.0, 0.08, 17.69], [1.13, 4.14, 18.31], [2.17, 7.24, 18.63], [2.84, 1.99, 18.68], [4.74, 8.96, 18.86], [1.81, 10.31, 18.99], [5.77, 6.85, 19.17], [5.1, 1.6, 19.22], [4.06, 4.7, 19.54], [0.0, 3.54, 20.16], [2.93, 8.75, 20.16], [1.75, 2.33, 20.83], [0.76, 5.44, 21.17], [0.1, 0.19, 21.25], [4.16, 7.24, 21.27], [1.16, 8.56, 21.51], [3.08, 5.19, 21.64], [3.68, 10.28, 21.63], [4.72, 2.94, 21.96], [2.99, 1.75, 22.51], [0.02, 6.98, 22.75], [1.32, 0.52, 23.42], [2.34, 3.51, 24.03], [2.85, 8.94, 23.58], [4.54, 5.4, 23.52], [2.0, 6.71, 23.77], [5.77, 3.3, 24.06], [5.07, 8.61, 24.04], [4.4, 1.12, 24.2], [5.87, 10.19, 25.28], [2.99, 5.31, 25.1], [2.24, 9.8, 25.88], [0.64, 1.9, 25.99], [4.86, 4.4, 25.92], [2.95, 1.74, 25.86], [1.81, 4.31, 44.49], [0.31, 3.41, 44.69], [4.89, 4.4, 43.91], [3.25, 3.41, 43.84], [1.18, 5.68, 42.0], [5.42, 4.7, 42.05], [4.13, 5.69, 41.14], [2.49, 4.7, 41.12], [1.93, 4.38, 39.35], [0.28, 3.39, 39.36], [4.86, 4.38, 38.43], [3.22, 3.39, 38.42], [1.19, 5.68, 36.65], [5.42, 4.7, 36.66], [4.13, 5.68, 35.74], [2.48, 4.7, 35.73], [1.93, 4.38, 33.95], [0.28, 3.39, 33.96], [4.86, 4.38, 33.04], [3.22, 3.39, 33.03], [1.2, 5.7, 31.23], [5.43, 4.7, 31.28], [4.15, 5.66, 30.36], [2.49, 4.71, 30.32], [1.89, 4.37, 28.5], [0.24, 3.41, 28.58], [4.76, 4.29, 27.67], [3.17, 3.32, 27.76], [3.27, 1.7, 44.49], [1.78, 0.8, 44.69], [0.49, 1.79, 43.91], [4.71, 0.8, 43.84], [2.64, 3.07, 42.0], [1.02, 2.09, 42.05], [5.6, 3.08, 41.14], [3.96, 2.09, 41.12], [3.39, 1.77, 39.35], [1.75, 0.78, 39.36], [0.46, 1.77, 38.43], [4.68, 0.79, 38.42], [2.66, 3.07, 36.65], [1.02, 2.09, 36.66], [5.59, 3.07, 35.74], [3.95, 2.09, 35.73], [3.39, 1.77, 33.95], [1.75, 0.78, 33.96], [0.46, 1.77, 33.04], [4.68, 0.79, 33.03], [2.65, 3.09, 31.26], [1.02, 2.08, 31.26], [5.59, 3.08, 30.36], [3.96, 2.09, 30.42], [3.38, 1.74, 28.7], [1.72, 0.77, 28.53], [0.32, 1.76, 27.73], [4.6, 0.78, 27.66], [4.74, 9.53, 44.49], [3.25, 8.63, 44.69], [1.95, 9.62, 43.91], [0.31, 8.63, 43.84], [4.11, 0.46, 42.0], [2.48, 9.92, 42.05], [1.2, 0.47, 41.14], [5.42, 9.92, 41.12], [4.86, 9.6, 39.35], [3.22, 8.61, 39.36], [1.93, 9.6, 38.43], [0.28, 8.61, 38.42], [4.13, 0.46, 36.65], [2.48, 9.92, 36.66], [1.19, 0.46, 35.74], [5.42, 9.92, 35.73], [4.86, 9.6, 33.95], [3.22, 8.61, 33.96], [1.93, 9.6, 33.04], [0.28, 8.61, 33.03], [4.13, 0.45, 31.28], [2.47, 9.92, 31.27], [1.17, 0.45, 30.33], [5.4, 9.91, 30.33], [4.86, 9.6, 28.51], [3.21, 8.62, 28.58], [1.89, 9.53, 27.62], [0.25, 8.67, 27.55], [0.34, 6.92, 44.49], [4.71, 6.02, 44.69], [3.42, 7.01, 43.91], [1.78, 6.02, 43.84], [5.58, 8.28, 42.0], [3.95, 7.31, 42.05], [2.67, 8.3, 41.14], [1.02, 7.31, 41.12], [0.46, 6.99, 39.35], [4.68, 6.0, 39.36], [3.39, 6.99, 38.43], [1.75, 6.0, 38.42], [5.59, 8.29, 36.65], [3.95, 7.31, 36.66], [2.66, 8.29, 35.74], [1.02, 7.31, 35.73], [0.46, 6.99, 33.95], [4.68, 6.0, 33.96], [3.39, 6.99, 33.04], [1.75, 6.0, 33.03], [5.6, 8.28, 31.22], [3.95, 7.3, 31.25], [2.63, 8.3, 30.37], [1.01, 7.3, 30.26], [0.48, 7.02, 28.35], [4.74, 5.98, 28.53], [3.31, 6.93, 27.99], [1.86, 5.99, 27.51]], "largest_force_eV_per_A": 0.014}, "notes_on_the_results": {"warnings": ["LaYO₃'s bare levels, and so the dipole, are those of its partly filled plane, and may be far from a real surface's. So may the line-up, where the crystals hardly bond."]}, "run_times": ["structure search with the learned potential PET-MAD and D3 (192 atoms): 419 s on 16 vCPUs (Intel Xeon).", "r²SCAN+rVV10 potentials and edges of a bulk crystal in our DFT code, 2 runs (4 to 20 atoms): 4 to 8 s each on 16 vCPUs (AMD EPYC).", "HSE06 band edges of a bulk crystal in our DFT code (20 atoms): 29 s on 60 vCPUs (AMD EPYC).", "HSE06 band edges of a bulk crystal in our DFT code (4 atoms): 8 s on 16 vCPUs (Intel Xeon).", "r²SCAN+rVV10 relaxation of a slab in our DFT code, 3 runs (80 to 192 atoms): 71 to 582 s each on 16 vCPUs (AMD EPYC, Intel Xeon).", "r²SCAN+rVV10 single point of a slab in our DFT code, 3 runs (80 to 192 atoms): 23 to 126 s each on 16 vCPUs (AMD EPYC)."]}